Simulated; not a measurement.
{"property": "how strain changes a point defect's energies", "host": "wurtzite AlN", "formula": "AlN", "defect": "Sc on a site of Al paired with an interstitial H", "symbol": "Sc_Al–H_i", "method": "Plane-wave PAW DFT, in a supercell of 160 sites with one k-point away from Γ, Gaussian smearing of 0.01 eV and no symmetry, at 0 K and without vibrations, dispersion or spin–orbit coupling. Each charge starts from its own lowest site, structure and spin, which a search of many sites, rebonded shapes and random moves had found in r²SCAN and HSE06, without strain and with an older build. HSE06 relaxed the atoms to 0.005 eV/Å without strain, and to 0.01 at each strain of the series. DD-r²SCAN and r²SCAN each moved the atoms again, without strain. Each method has its own lattice and elastic constants, and its cutoff's middle is 510 eV in HSE06, 570 eV in DD-r²SCAN and 570 eV in r²SCAN. DD-r²SCAN is a dielectric-dependent global hybrid on r²SCAN, whose 23.6% of exact exchange is the inverse of r²SCAN's optical permittivity. G₀W₀ gives only the slope of the host's gap, on r²SCAN's orbitals and lattice and among 6×6×2 k-points, and warned that its gap or screening isn't converged. Each relaxed cell was searched for lower electronic states. A strained one starts from the unstrained structure and magnetic order, so another form may come lower under strain. Dipoles come from the stress less the perfect supercell's, averaged over the defect's own symmetry. Charged formation energies have Kumagai and Oba's correction, with r²SCAN's static permittivity and its slope in the strain. Their dipoles take the band edge's own slope, in place of the program's estimated offset.", "known_error": "Against measurements, and as a share of their mean size, HSE06 missed the volumes of 12 dopants in Si, Ge, GaAs and diamond by 20% on average, the pressure shifts of 16 levels in Si, Ge, GaAs and InP by 19%, and the traceless dipoles of 6 defects in Si and diamond by 26%, with every clear sign right. Most of those levels' shifts are largely the band's own. No other host was checked, and so no oxide or nitride.", "definitions": "Strain and stress are positive in tension. The conventional cell's a lies along x and its b in the plane of x and y, and tensors are listed as xx, yy, zz, yz, xz and xy. The elastic dipole is minus the formation energy's slope in the strain, with the atoms' chemical potentials fixed. The relaxation volume is that energy's slope in the pressure, where 1 Å³ is 6.24 meV/GPa. It's the crystal's change of volume at a fixed number of sites. An atom's listed neighbours are only its nearest, and may leave out bonds that are over about a tenth longer. A charged defect's values depend on where its electrons go, and have the Fermi level tied to the valence band's top unless they name the conduction band. Where a strain splits either edge, dipoles and slopes take its mean, while the series takes the highest valence state and the lowest conduction one. Under biaxial strain the crystal is a film on the named plane with a free face, and under uniaxial stress a bar along the named direction with free sides, both by linear elasticity. Slopes are for the printed orientation under each equivalent plane or direction. The series takes at each sign the one that lowers the energy most, as if the defect could turn. Each charge is oriented and turned by itself, so the difference of two charges' printed slopes needn't be a level's. The values hold only for the printed form and its copies under the host's symmetry. Any form on an unlike site or along an unlike bond (basal instead of along c, or the reverse) wasn't strained, though it can lie close in energy and have slopes of the other sign.", "notes": [], "host_crystal": {"space_group": "P6_3mc", "a_b_c_Å": {"HSE06": [3.105, 3.105, 4.968], "DD-r²SCAN": [3.094, 3.094, 4.951], "r²SCAN": [3.107, 3.107, 4.979]}, "volume_per_atom_Å3": {"HSE06": 10.37, "DD-r²SCAN": 10.26, "r²SCAN": 10.41}, "bulk_modulus_GPa": {"HSE06": 212, "DD-r²SCAN": 220, "r²SCAN": 210}, "elastic_constants_in_HSE06_GPa": {"C11": 406, "C12": 140, "C13": 110, "C33": 381, "C44": 123, "C66": 133}, "band_gap_eV": {"HSE06": 5.62, "DD-r²SCAN": 6.79, "r²SCAN": 4.91}, "gap_under_pressure_meV_per_GPa": {"HSE06": 43.7, "DD-r²SCAN": 43.8, "r²SCAN": 42.1, "G₀W₀": 47.5}, "dipole_to_add_per_unit_charge_for_the_conduction_band_in_HSE06_eV": [12.2, 12.2, 4.4, 0.0, 0.0, 0.0]}, "states": [{"charge": 1, "net_spin_μB": 0, "structure_in_HSE06": {"point_group_within_0.1_Å": "m", "in_words": "One H lies between the sites, with 1 N at 1.03 Å. One Sc has 4 N at 2.02 to 2.12 Å, and lies on a site of Al, which in the perfect crystal has 4 neighbours at a mean 1.89 Å. The host's other largest moves are N by 0.34 Å.", "nearest_atoms_Å": ["Sc 0.00 1.51 0.45", "H 0.00 -1.51 -0.45", "N 0.00 -0.53 -0.15", "N 1.66 2.53 -0.07", "N -1.66 2.53 -0.07", "N 0.00 1.56 2.51"]}, "Bader_charges_and_volumes_in_HSE06": "H +0.38 e and 1.9 Å³; Sc +1.95 e and 9.1 Å³; the perfect host's Al +2.48 e and 3.7 Å³; the perfect host's N -2.48 e and 17.0 Å³", "elastic_dipole_eV": {"HSE06": [10.4, 9.0, 14.8, -0.3, 0.0, 0.0], "DD-r²SCAN": [10.9, 9.6, 15.3, -0.3, 0.0, 0.0], "r²SCAN": [10.4, 9.2, 15.1, -0.3, 0.0, 0.0]}, "relaxation_volume_Å3": {"HSE06": 8.8, "DD-r²SCAN": 8.8, "r²SCAN": 9.0}, "relaxation_volume_with_the_Fermi_level_at_the_conduction_band_Å3": {"HSE06": 15.8, "DD-r²SCAN": 15.9, "r²SCAN": 15.8}, "slopes_of_the_formation_energy": {"meV_per_%_of_biaxial_strain": {"(0 0 1)": {"HSE06": -108, "DD-r²SCAN": -119, "r²SCAN": -113}}, "meV_per_%_of_strain_under_uniaxial_stress": {"[1 0 0]": {"HSE06": -47, "DD-r²SCAN": -51, "r²SCAN": -48}, "[1 1 0], [0 1 0]": {"HSE06": -34, "DD-r²SCAN": -38, "r²SCAN": -37}}}}, {"charge": -1, "net_spin_μB": 0, "structure_in_HSE06": {"point_group_within_0.1_Å": "m", "in_words": "One Sc has 1 H at 1.83 Å, 4 N at 2.06 to 2.11 Å and 2 Al at 2.95 Å, and lies on a site of Al, which in the perfect crystal has 4 neighbours at a mean 1.89 Å. One H lies between the sites, with 2 Al at 1.78 Å and 1 Sc at 1.83 Å.", "nearest_atoms_Å": ["Sc -0.74 -0.43 -0.33", "H 0.74 0.43 0.33", "Al 0.75 2.12 -0.24", "Al 2.21 -0.41 -0.24", "N 0.88 -1.52 -0.98", "N -0.87 1.52 -0.97", "N -2.50 -1.44 -0.90", "N -0.84 -0.49 1.78"]}, "Bader_charges_and_volumes_in_HSE06": "Sc +1.91 e and 8.7 Å³; H -0.76 e and 5.4 Å³", "elastic_dipole_eV": {"HSE06": [18.3, 17.0, 8.2, 0.3, 0.6, 1.2], "DD-r²SCAN": [19.1, 17.7, 8.8, 0.3, 0.6, 1.3], "r²SCAN": [18.2, 16.7, 8.1, 0.3, 0.6, 1.3]}, "relaxation_volume_Å3": {"HSE06": 10.7, "DD-r²SCAN": 10.8, "r²SCAN": 10.6}, "relaxation_volume_with_the_Fermi_level_at_the_conduction_band_Å3": {"HSE06": 3.7, "DD-r²SCAN": 3.7, "r²SCAN": 3.9}, "slopes_of_the_formation_energy": {"meV_per_%_of_biaxial_strain": {"(0 0 1)": {"HSE06": -306, "DD-r²SCAN": -319, "r²SCAN": -304}}, "meV_per_%_of_strain_under_uniaxial_stress": {"[1 0 0], [1 1 0]": {"HSE06": -117, "DD-r²SCAN": -123, "r²SCAN": -118}, "[0 1 0]": {"HSE06": -91, "DD-r²SCAN": -95, "r²SCAN": -90}}}}], "levels": [{"transition": "(+1/-1)", "above_the_valence_band_eV": {"HSE06": 3.2, "DD-r²SCAN": 3.69, "r²SCAN": 2.59}, "growth_of_its_distance_from_the_valence_band_meV_per_GPa": {"HSE06": 6, "DD-r²SCAN": 6, "r²SCAN": 5}, "growth_of_its_distance_from_the_conduction_band_meV_per_GPa": {"HSE06": 38, "DD-r²SCAN": 38, "r²SCAN": 37}}], "agreement_of_the_methods": "Each of the defect's volumes and slopes has 3 methods. Of the 12 that aren't close to zero, they agree on every sign, and their range is a median 5% of the largest size. They agree on the order of the charges' volumes.", "series_in_HSE06": {"hydrostatic_pressure": {"volume_change_%": [-1.5, 0.0, 1.5], "pressure_GPa": [3.27, 0.0, -3.08], "band_gap_eV": [5.761, 5.623, 5.485], "charge_+1": {"change_in_formation_energy_meV": [176, 0, -172], "the_same_at_the_conduction_band_meV": [315, 0, -310], "mean_distance_from_H_to_its_1_nearest_N_Å": [1.025, 1.026, 1.027], "mean_distance_from_Sc_to_its_4_nearest_N_Å": [2.044, 2.053, 2.062]}, "charge_-1": {"change_in_formation_energy_meV": [214, 0, -210], "mean_distance_from_Sc_to_its_1_nearest_H_Å": [1.821, 1.827, 1.833], "mean_distance_from_H_to_its_2_nearest_Al_Å": [1.775, 1.782, 1.788]}, "(+1/-1)_above_the_valence_band_eV": [3.217, 3.198, 3.179]}, "biaxial_strain_on_(0 0 1)": {"strain_%": [-2.0, -1.0, 0.0, 1.0, 2.0], "stress_GPa": [-10.51, -5.05, 0.0, 4.65, 8.92], "volume_change_per_unit_strain": 1.42, "band_gap_eV": [6.014, 5.84, 5.623, 5.405, 5.189], "rise_of_the_valence_top_beyond_its_mean_slope_meV": [28, -2, 0, -4, -15], "charge_+1": {"change_in_formation_energy_meV": [231, 103, 0, -115, -241], "the_same_at_the_conduction_band_meV": [622, 320, 0, -332, -675], "mean_distance_from_H_to_its_1_nearest_N_Å": [1.025, 1.025, 1.026, 1.026, 1.027], "mean_distance_from_Sc_to_its_4_nearest_N_Å": [2.031, 2.042, 2.053, 2.065, 2.077]}, "charge_-1": {"change_in_formation_energy_meV": [568, 304, 0, -305, -609], "mean_distance_from_Sc_to_its_1_nearest_H_Å": [1.812, 1.819, 1.827, 1.834, 1.842], "mean_distance_from_H_to_its_2_nearest_Al_Å": [1.749, 1.765, 1.782, 1.798, 1.814]}, "(+1/-1)_above_the_valence_band_eV": [3.366, 3.299, 3.198, 3.103, 3.014]}, "uniaxial_stress_along_[1 0 0]_unless_another_is_named": {"strain_%": [-1.0, 0.0, 1.0], "stress_GPa": [-3.53, 0.0, 3.35], "volume_change_per_unit_strain": 0.51, "band_gap_eV": [5.698, 5.623, 5.544], "charge_+1": {"direction": ["[1 1 0]", null, "[1 0 0]"], "change_in_formation_energy_meV": [32, 0, -50], "the_same_at_the_conduction_band_meV": [107, 0, -129], "mean_distance_from_H_to_its_1_nearest_N_Å": [1.026, 1.026, 1.026], "mean_distance_from_Sc_to_its_4_nearest_N_Å": [2.048, 2.053, 2.056]}, "charge_-1": {"direction": ["[0 1 0]", null, "[1 0 0]"], "change_in_formation_energy_meV": [90, 0, -118], "mean_distance_from_Sc_to_its_1_nearest_H_Å": [1.828, 1.827, 1.832], "mean_distance_from_H_to_its_2_nearest_Al_Å": [1.773, 1.782, 1.786]}, "(+1/-1)_above_the_valence_band_eV": [3.228, 3.198, 3.164]}}, "run_times": ["HSE06 relaxation and search for lower states of the perfect supercell, in the DFT code (160 atoms): 27 s on one H200.", "HSE06 relaxation and search for lower states, in the DFT code, 2 runs (161 atoms): 23 to 25 s each on one H100.", "HSE06 relaxations and searches for lower states under strain of the perfect supercell, in the DFT code, 4 runs (160 atoms): 36 to 61 s each on one H200.", "HSE06 relaxations and searches for lower states under strain, in the DFT code, 2 runs (161 atoms): 132 to 138 s each on one H100.", "HSE06 relaxations and searches for lower states under strain of the perfect supercell, in the DFT code (160 atoms): 39 s on one H100.", "DD-r²SCAN relaxation and search for lower states of the perfect supercell, in the DFT code (160 atoms): 27 s on one H200.", "DD-r²SCAN relaxation and search for lower states, in the DFT code, 2 runs (161 atoms): 32 to 57 s each on one H100.", "r²SCAN relaxation and search for lower states of the perfect supercell, in the DFT code (160 atoms): 79 s on 8 vCPUs (AMD EPYC).", "r²SCAN relaxation and search for lower states, in the DFT code, 2 runs (161 atoms): 133 to 152 s each on 8 vCPUs (AMD EPYC 9755)."]}